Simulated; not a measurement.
{"material": "Ia-3 La₂O₃(110) on P-43m Cu₃TaS₄(110)", "family": "junctions of semiconductors and insulators", "design": {"substrate": "Cu3TaS4", "film": "La2O3 Ia-3", "fit": 1}, "method": "One abrupt interface between two stoichiometric slabs in vacuum, at 0 K, with the film strained to the substrate. Indices are on the axes of each space group's standard setting. Each crystal was relaxed beforehand in r²SCAN+rVV10 in VASP. The learned potential PET-MAD ranked its faces and endings, and with D3 chose the arrangement, and but for magnetic metals and some other magnets set the film's thinning and inner displacements and each slab's far face, which DFT holds as they are. r²SCAN+rVV10 in our DFT code (PAW, 480 eV, dipole correction) relaxed up to 6 Å on each side of the interface, and the same atoms of each slab alone, for up to three pairs of endings. The values are those of the pair with the highest work of separation less the cost of its two cuts, which is the potential's less what the bare slabs gain in DFT. That pair's bare substrate is then looked up in a table, made once beforehand, of the slabs that this library's calculations relaxed for the same cut of that face. The lowest in the same cell and on the same k-mesh is taken, unless one on another mesh, or in a smaller cell that tiles this one, is clearly lower. Any with more paired anions is passed over. The table's slab is run as it stands, in this cell and on this k-mesh, and here it's 0.12 J/m² lower than the search's own. So the work of separation, the substrate's bare levels and the dipole are that slab's. The bare film is the search's own, and may not be its lowest. The field that carries the joined cell's band edges to the interface is still fitted with the search's own slab. Band edges are those of the unstrained bulk crystals in HSE06, plus any spin–orbit shift, lined up by the atoms' potentials in each slab's middle, and followed to the interface along any field there. The spin–orbit shifts of Cu₃TaS₄ and La₂O₃ are from r²SCAN in VASP.", "check_against_measurements": {"summary": "The valence offsets were compared with published measurements on 103 pairs, whatever face was measured, and the conduction offsets on 40, many of them derived from measured gaps. They were 0.91 and 0.93 eV off (root mean square). Half of the valence offsets were within 0.38 eV, but 19 missed by over 1 eV, and the worst by 3.9 eV. Sorted afterwards, those with a face that is said to be made neutral by a partly filled plane, or with a warning of a field, did no better than predicting no change, and those with a gap of over 6 eV were about 1.2 eV off. The work and the dipole are unchecked. About a fifth of the library was added after this comparison: most of its magnets, ordered alloys and semimetals, every crystal of over 24 atoms, and those with Pr, Nd or a noble gas.", "properties": {"valence offset": {"bar": "missed, with a mean error in a change of 0.92 eV, against a bar of 0.35 and 1.76 for predicting no change", "least_change_taken_as_resolved": "0.95 eV"}, "conduction offset": {"bar": "missed, with a mean error in a change of 0.70 eV, against a bar of 0.35 and 1.42 for predicting no change", "least_change_taken_as_resolved": "0.95 eV"}}}, "warnings": ["Only those faces of La₂O₃ that have small cells were tried, so it may have one of lower energy.", "Nothing tests how far the two crystals would react in time, or whether this interface could be grown. Other faces, endings or oxygen contents can give very different values."], "caution": "Some of these results are doubtful; see the notes after them.", "substrate": {"formula": "Cu3TaS4", "space_group": "P-43m", "lattice_lengths_A": [5.448, 5.448, 5.448], "face": "(110)", "cells_in_the_ending": 1, "outer_planes_before_relaxing": "CuS, CuTaS₂ at 1.9 Å (the cut goes through a plane of Cu₂S₂, and leaves it partly filled, with CuS)", "on_the_relaxed_bare_face": "each element's outermost atom lies at a depth of 0.0 Å for S, 1.7 Å for Ta and 1.9 Å for Cu", "hse06_gap_eV": 2.85, "r2scan_rvv10_gap_without_spin_orbit_coupling_eV": 2.06, "spin_orbit_coupling_included": true, "bare_ionisation_energy_eV": 7.23, "bare_electron_affinity_eV": 4.38}, "film": {"formula": "La2O3", "space_group": "Ia-3", "lattice_lengths_A": [11.335, 11.335, 11.335], "face": "(110)", "cells_in_the_ending": 1, "outer_planes_before_relaxing": "LaO₃, La₃O₃ at 0.4 Å, La₃O₄ at 2.2 Å, LaO₂ at 2.5 Å", "on_the_relaxed_bare_face": "each element's outermost atom lies at a depth of 0.0 Å for O and 0.0 Å for La", "note": "The lattice lengths are the unstrained crystal's, and the bare levels the strained film's.", "hse06_gap_eV": 4.91, "r2scan_rvv10_gap_without_spin_orbit_coupling_eV": 3.78, "spin_orbit_coupling_included": true, "bare_ionisation_energy_eV": 5.12, "bare_electron_affinity_eV": 0.21}, "fit": "1 cell of La₂O₃(110) on 2 of Cu₃TaS₄(110), with [1-1-1] along [1-11], in 84.0 Å² and 180 atoms; the film is strained by −3.9% and −3.9% in the plane and +4.3% along its normal", "values": {"valence_offset_eV": -0.8, "conduction_offset_eV": 1.26, "work_of_separation_J_per_m2": 0.89, "shortest_distance_across_A": 1.87, "interface_dipole_eV": -2.91, "alignment": "straddling (type I), with the lower conduction edge in Cu₃TaS₄ and the higher valence edge in Cu₃TaS₄"}, "standard_errors": {"valence_offset_eV": 0.07, "conduction_offset_eV": 0.07, "interface_dipole_eV": 0.14}, "definitions": {"valence_offset_eV": "The film's valence edge less the substrate's.", "conduction_offset_eV": "The film's conduction edge less the substrate's.", "work_of_separation_J_per_m2": "The energy to part the interface into two relaxed slabs, with the film still strained.", "shortest_distance_across_A": "The shortest distance between an atom of the substrate and one of the film.", "interface_dipole_eV": "How far joining raises the film's levels against the substrate's, from where a common vacuum level puts them.", "standard_errors": "Rough allowances for tied endings or joined cells, a field in a slab, charge in r²SCAN's bands or a semimetal's gap on the k-mesh. They aren't statistical, and leave out the method's own error."}, "search": ["the learned potential PET-MAD, with D3's dispersion, relaxed 64 placings of 2 pairs of endings, and has a work of separation of 1.10 J/m² for this one, against its own bare slabs", "Cu₃TaS₄ ends, before relaxing and in one cell of its face, in CuS, CuTaS₂ at 1.9 Å (the cut goes through a plane of Cu₂S₂, and leaves it partly filled, with CuS)", "La₂O₃ ends, before relaxing and in one cell of its face, in LaO₃, La₃O₃ at 0.4 Å, La₃O₄ at 2.2 Å, LaO₂ at 2.5 Å"], "other_endings": ["with La₂O₃ ending in La₃O₄, LaO₂ at 0.4 Å, LaO₃ at 2.0 Å, La₃O₃ at 2.4 Å, the search's own cells rank 0.00 J/m² behind in the same DFT, and that pair was taken no further", "another pair of endings ties with the first, in this ranking or in the potential's alone, so its values could have come first"], "bonding": "shortest distance across 1.87 Å (O–Cu, the film's atom first); contacts within 1.17 times their covalent radii and 0.7 Å of both atoms' shortest: O–Cu 2.4 per nm² at 1.87 Å, La–S 3.6 per nm² at 3.07–3.59 Å", "structure": {"cell_A": [[5.448, 7.705, 0.0], [-5.448, 7.705, 0.0], [0.0, 0.0, 53.76]], "symbols": "Cu S Cu Ta S S S Cu Cu S Cu Ta S S S Cu Cu S Cu Ta S S S Cu Cu S Cu Ta S S S Cu Cu S Cu Ta S S S Cu Cu S Cu Ta S S S Cu Cu S Cu Ta S S S Cu Cu S Cu Ta S S S Cu Cu S Cu Ta S S S Cu Cu S Cu Ta S S S Cu La O O O La La O O O La O La O O La La O O La O La O O O La La O O O La O La O O La La O O La O La O O O La La O O O La O La O O La La O O La O La O O O La La O O O La O La O O La La O O La O La O O O La La O O O La O La O O La La O O La O", "substrate_atoms": 80, "positions_from_the_learned_potential_A": [[2.97, 6.0, 7.42], [-1.28, 11.92, 6.97], [0.02, 3.92, 8.89], [-2.71, 11.56, 8.79], [1.4, 5.8, 8.97], [1.37, 2.04, 8.83], [-1.41, 11.51, 10.7], [-2.8, 9.62, 10.75], [2.78, 5.72, 10.82], [-1.39, 7.7, 10.82], [0.0, 0.0, 12.7], [-2.72, 7.7, 12.7], [-4.06, 9.59, 12.7], [1.39, 5.82, 12.7], [-1.39, 7.7, 14.59], [2.72, 5.78, 14.63], [-2.72, 9.63, 14.63], [-1.39, 11.56, 14.67], [0.0, 3.85, 16.55], [2.72, 3.85, 16.55], [1.39, 5.74, 16.55], [-4.06, 9.67, 16.55], [-1.39, 11.56, 18.44], [-2.72, 9.63, 18.48], [2.72, 5.78, 18.48], [-1.39, 7.7, 18.52], [0.0, 0.0, 20.41], [-2.72, 7.7, 20.41], [-4.06, 9.59, 20.41], [1.39, 5.82, 20.41], [-1.41, 7.69, 22.3], [2.8, 5.73, 22.27], [-2.81, 9.58, 22.38], [-1.41, 11.47, 22.36], [0.06, 3.96, 24.15], [-2.67, 11.54, 24.27], [1.53, 5.81, 24.23], [1.36, 2.03, 24.35], [-1.3, 11.64, 26.1], [3.03, 5.94, 25.89], [-2.48, 6.0, 7.42], [-1.28, 4.21, 6.97], [0.02, 11.63, 8.89], [-2.71, 3.85, 8.79], [-4.05, 5.8, 8.97], [1.37, 9.74, 8.83], [-1.41, 3.8, 10.7], [2.65, 9.62, 10.75], [-2.67, 5.72, 10.82], [4.05, 7.7, 10.82], [0.0, 7.7, 12.7], [2.72, 7.7, 12.7], [1.39, 9.59, 12.7], [-4.06, 5.82, 12.7], [4.06, 7.7, 14.59], [-2.72, 5.78, 14.63], [2.72, 9.63, 14.63], [-1.39, 3.85, 14.67], [0.0, 11.56, 16.55], [-2.72, 3.85, 16.55], [-4.06, 5.74, 16.55], [1.39, 9.67, 16.55], [-1.39, 3.85, 18.44], [2.72, 9.63, 18.48], [-2.72, 5.78, 18.48], [4.06, 7.7, 18.52], [0.0, 7.7, 20.41], [2.72, 7.7, 20.41], [1.39, 9.59, 20.41], [-4.06, 5.82, 20.41], [4.07, 7.7, 22.29], [-2.71, 5.74, 22.28], [2.7, 9.61, 22.36], [-1.39, 3.84, 22.35], [0.05, 11.49, 24.14], [-2.68, 3.88, 24.26], [1.35, 13.44, 24.17], [1.47, 9.68, 24.34], [-1.29, 4.23, 26.02], [-2.93, 5.8, 26.06], [-1.67, 10.46, 46.79], [-2.63, 4.35, 46.66], [2.04, 8.38, 46.63], [-0.42, 12.39, 46.63], [3.41, 6.38, 46.54], [-1.8, 6.37, 46.5], [4.98, 7.96, 46.22], [2.16, 4.22, 46.35], [-2.69, 8.44, 46.47], [3.75, 9.97, 46.29], [-0.26, 6.37, 44.84], [1.04, 12.04, 44.89], [-0.56, 10.11, 44.77], [-0.11, 2.67, 44.58], [-4.34, 8.35, 44.6], [1.09, 8.31, 44.49], [-3.13, 6.28, 44.55], [2.72, 6.5, 44.3], [1.17, 4.58, 44.22], [2.48, 10.21, 44.27], [-1.64, 6.55, 42.68], [5.09, 8.15, 42.61], [0.12, 12.31, 42.61], [-2.93, 8.6, 42.56], [-1.26, 10.25, 42.44], [-1.39, 2.52, 42.45], [2.52, 4.17, 42.3], [0.06, 8.17, 42.29], [-0.38, 4.63, 42.29], [3.84, 6.23, 42.19], [2.48, 10.26, 40.66], [-4.29, 8.15, 40.64], [-2.71, 6.25, 40.59], [2.24, 6.53, 40.43], [1.1, 12.17, 40.37], [1.1, 4.46, 40.37], [-0.05, 2.4, 40.31], [-0.53, 10.39, 40.15], [1.04, 8.49, 40.09], [-0.28, 14.09, 40.07], [-1.62, 2.71, 38.55], [2.57, 4.3, 38.43], [-3.32, 8.45, 38.41], [-0.31, 4.76, 38.4], [-1.98, 6.4, 38.28], [3.58, 6.4, 38.28], [-0.3, 8.04, 38.16], [2.12, 12.04, 38.15], [2.57, 8.49, 38.13], [-1.62, 10.08, 38.01], [-0.28, 14.11, 36.48], [1.03, 4.31, 36.46], [-0.53, 2.39, 36.41], [-0.05, 10.38, 36.25], [1.1, 8.32, 36.19], [-4.35, 8.32, 36.19], [2.25, 6.26, 36.13], [-2.72, 6.55, 35.97], [1.17, 12.33, 35.92], [-2.97, 10.24, 35.89], [3.82, 6.56, 34.37], [-0.37, 8.15, 34.25], [0.07, 4.6, 34.23], [2.51, 8.61, 34.22], [-1.27, 2.54, 34.1], [-1.39, 10.24, 34.1], [-2.94, 4.18, 33.98], [0.08, 0.49, 33.97], [-0.38, 12.34, 33.95], [-1.63, 6.22, 33.83], [-3.02, 10.21, 32.36], [1.17, 8.15, 32.25], [2.73, 6.22, 32.27], [-3.21, 6.56, 32.08], [1.08, 4.47, 32.0], [1.11, 12.17, 32.02], [-0.04, 10.11, 32.02], [-0.56, 2.67, 31.83], [-4.46, 8.47, 31.72], [-0.3, 6.37, 31.75], [-1.62, 10.39, 30.25], [-2.89, 4.33, 30.09], [2.14, 8.38, 30.06], [-0.31, 12.44, 30.12], [3.48, 6.4, 29.92], [-1.85, 6.42, 29.88], [5.19, 7.98, 29.69], [2.16, 4.4, 29.84], [-2.95, 8.5, 29.72], [-1.65, 2.38, 29.64], [-0.04, 6.36, 28.47], [0.99, 11.89, 28.22], [-0.35, 9.91, 28.47], [0.26, 2.7, 28.31], [-4.34, 8.38, 27.89], [1.13, 8.35, 27.72], [-3.34, 6.31, 27.83], [2.85, 6.61, 27.64], [1.15, 4.66, 27.74], [2.4, 10.2, 27.82]], "relaxed_positions_A": [[2.97, 6.0, 7.42], [-1.28, 11.92, 6.97], [0.02, 3.92, 8.89], [-2.71, 11.56, 8.79], [1.4, 5.8, 8.97], [1.37, 2.04, 8.83], [-1.41, 11.51, 10.7], [-2.8, 9.62, 10.75], [2.78, 5.72, 10.82], [-1.39, 7.7, 10.82], [0.0, 0.0, 12.7], [-2.72, 7.7, 12.7], [-4.06, 9.59, 12.7], [1.39, 5.82, 12.7], [-1.39, 7.7, 14.59], [2.72, 5.78, 14.63], [-2.72, 9.63, 14.63], [-1.39, 11.56, 14.67], [0.0, 3.85, 16.55], [2.72, 3.85, 16.55], [1.39, 5.74, 16.55], [-4.06, 9.67, 16.55], [-1.39, 11.56, 18.44], [-2.72, 9.63, 18.48], [2.72, 5.78, 18.48], [-1.39, 7.7, 18.52], [0.0, 0.0, 20.41], [-2.72, 7.7, 20.41], [-4.06, 9.59, 20.41], [1.39, 5.82, 20.41], [-1.39, 7.7, 22.29], [2.8, 5.73, 22.28], [-2.79, 9.6, 22.38], [-1.39, 11.49, 22.33], [0.07, 3.98, 24.17], [-2.66, 11.56, 24.26], [1.54, 5.82, 24.23], [1.39, 2.04, 24.34], [-1.25, 11.71, 26.05], [3.0, 5.96, 25.94], [-2.48, 6.0, 7.42], [-1.28, 4.21, 6.97], [0.02, 11.63, 8.89], [-2.71, 3.85, 8.79], [-4.05, 5.8, 8.97], [1.37, 9.74, 8.83], [-1.41, 3.8, 10.7], [2.65, 9.62, 10.75], [-2.67, 5.72, 10.82], [4.05, 7.7, 10.82], [0.0, 7.7, 12.7], [2.72, 7.7, 12.7], [1.39, 9.59, 12.7], [-4.06, 5.82, 12.7], [4.06, 7.7, 14.59], [-2.72, 5.78, 14.63], [2.72, 9.63, 14.63], [-1.39, 3.85, 14.67], [0.0, 11.56, 16.55], [-2.72, 3.85, 16.55], [-4.06, 5.74, 16.55], [1.39, 9.67, 16.55], [-1.39, 3.85, 18.44], [2.72, 9.63, 18.48], [-2.72, 5.78, 18.48], [4.06, 7.7, 18.52], [0.0, 7.7, 20.41], [2.72, 7.7, 20.41], [1.39, 9.59, 20.41], [-4.06, 5.82, 20.41], [4.08, 7.7, 22.28], [-2.69, 5.75, 22.29], [2.73, 9.62, 22.34], [-1.37, 3.84, 22.33], [0.07, 11.51, 24.12], [-2.66, 3.87, 24.25], [1.39, 13.45, 24.17], [1.47, 9.68, 24.29], [-1.3, 4.17, 26.02], [-2.9, 5.79, 26.09], [-1.69, 10.45, 46.91], [-2.65, 4.34, 46.78], [2.02, 8.37, 46.75], [-0.44, 12.38, 46.75], [3.39, 6.37, 46.66], [-1.82, 6.36, 46.62], [4.96, 7.95, 46.34], [2.13, 4.21, 46.47], [-2.71, 8.43, 46.59], [3.72, 9.97, 46.41], [-0.29, 6.36, 44.96], [1.01, 12.03, 45.01], [-0.59, 10.1, 44.89], [-0.13, 2.66, 44.7], [-4.36, 8.34, 44.72], [1.07, 8.3, 44.61], [-3.15, 6.27, 44.67], [2.7, 6.49, 44.42], [1.15, 4.57, 44.34], [2.46, 10.2, 44.39], [-1.66, 6.54, 42.8], [5.07, 8.14, 42.73], [0.1, 12.3, 42.73], [-2.95, 8.59, 42.68], [-1.29, 10.24, 42.56], [-1.42, 2.52, 42.57], [2.5, 4.16, 42.42], [0.03, 8.16, 42.41], [-0.4, 4.62, 42.41], [3.82, 6.22, 42.3], [2.46, 10.25, 40.78], [-4.31, 8.14, 40.76], [-2.74, 6.24, 40.71], [2.22, 6.52, 40.55], [1.08, 12.16, 40.49], [1.08, 4.45, 40.49], [-0.07, 2.4, 40.43], [-0.56, 10.39, 40.27], [1.01, 8.48, 40.21], [-0.3, 14.08, 40.19], [-1.64, 2.7, 38.67], [2.55, 4.29, 38.54], [-3.35, 8.44, 38.53], [-0.33, 4.75, 38.52], [-2.0, 6.39, 38.4], [3.56, 6.39, 38.4], [-0.33, 8.03, 38.28], [2.1, 12.03, 38.27], [2.55, 8.48, 38.25], [-1.65, 10.07, 38.13], [-0.3, 14.1, 36.6], [1.01, 4.3, 36.58], [-0.55, 2.38, 36.53], [-0.07, 10.38, 36.37], [1.08, 8.31, 36.31], [-4.37, 8.31, 36.31], [2.23, 6.25, 36.25], [-2.74, 6.54, 36.09], [1.15, 12.32, 36.04], [-2.99, 10.23, 36.01], [3.8, 6.55, 34.49], [-0.4, 8.14, 34.37], [0.05, 4.59, 34.35], [2.48, 8.6, 34.34], [-1.29, 2.53, 34.22], [-1.41, 10.23, 34.22], [-2.96, 4.17, 34.1], [0.06, 0.48, 34.09], [-0.4, 12.33, 34.07], [-1.66, 6.22, 33.95], [-3.04, 10.2, 32.44], [1.15, 8.14, 32.38], [2.71, 6.22, 32.35], [-3.22, 6.54, 32.16], [1.05, 4.45, 32.13], [1.08, 12.17, 32.14], [-0.07, 10.1, 32.11], [-0.59, 2.66, 31.92], [-4.48, 8.46, 31.85], [-0.32, 6.37, 31.84], [-1.64, 10.38, 30.35], [-2.92, 4.32, 30.15], [2.09, 8.37, 30.13], [-0.34, 12.43, 30.21], [3.43, 6.39, 30.03], [-1.87, 6.4, 29.99], [5.14, 7.98, 29.82], [2.13, 4.36, 29.91], [-2.98, 8.48, 29.81], [-1.68, 2.35, 29.73], [-0.06, 6.32, 28.52], [0.97, 11.89, 28.31], [-0.39, 9.93, 28.48], [0.19, 2.67, 28.32], [-4.4, 8.32, 28.02], [1.1, 8.34, 27.84], [-3.32, 6.3, 27.84], [2.84, 6.6, 27.69], [1.14, 4.63, 27.84], [2.37, 10.2, 27.87]], "largest_force_eV_per_A": 0.032}, "notes_on_the_results": {"warnings": ["Cu₃TaS₄'s bare levels, and so the dipole, are those of its partly filled plane, and may be far from a real surface's. So may the line-up, where the crystals hardly bond.", "In the slab of La₂O₃, the elements' potentials have shifted from the bulk's by amounts that differ by 0.27 eV, and their mean places its edges.", "Alone, the slab of Cu₃TaS₄ has rearranged, moving an atom of Cu by 3.2 Å. Its bare levels are that slab's, and the work is measured against it.", "The method joins the film to the table's slab again only where under 0.5 J/m² of work is left, so this joined cell is the search's own, and may not be the lowest. A lower one would have a higher work, and could have another line-up and dipole.", "The comparison with measurements had each search's own bare slabs and joined cell, so it doesn't test a work that is found this way."]}, "run_times": ["structure search with the learned potential PET-MAD and D3 (180 atoms): 551 s on 16 vCPUs (AMD EPYC).", "r²SCAN+rVV10 potentials and edges of a bulk crystal in our DFT code, 2 runs (8 to 40 atoms): 9 to 14 s each on 16 vCPUs (AMD EPYC).", "HSE06 band edges of a bulk crystal in our DFT code (8 atoms): 15 s on 16 vCPUs (AMD EPYC).", "HSE06 band edges of a bulk crystal in our DFT code (40 atoms): 18 s on 60 vCPUs (AMD EPYC).", "r²SCAN+rVV10 relaxation of a slab in our DFT code, 5 runs (80 to 180 atoms): 66 to 1,038 s each on 16 vCPUs (AMD EPYC, Intel Xeon).", "r²SCAN+rVV10 single point of a slab in our DFT code, 2 runs (180 atoms): 405 to 613 s each on 60 vCPUs (AMD EPYC).", "r²SCAN+rVV10 single point of a slab in our DFT code, 3 runs (80 to 100 atoms): 165 to 381 s each on 16 vCPUs (AMD EPYC, Intel Xeon).", "r²SCAN+rVV10 single point of the table's slab in our DFT code (80 atoms): 139 s on 16 vCPUs (Intel Xeon).", "HSE06 band edges of Cu₃TaS₄, at listed points and over the zone, in our DFT code (8 atoms): 20 s on 16 vCPUs (AMD EPYC).", "HSE06 band edges of La₂O₃, at listed points and over the zone, in our DFT code (40 atoms): 33 s on 16 vCPUs (AMD EPYC)."]}